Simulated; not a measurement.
{"series": "Local modes of C_Si–N_Si in silicon, by charge", "what_changes": "the charge", "about": "These values are gathered from the members' own records, and the series may have further members that aren't given here. A pair of members is compared in the methods that have both. The methods disagree on it if two put it in opposite orders, each by more than any stated margin, and it's otherwise too close to tell if one is within that margin. Signs are counted likewise. A percentage is null where the mean size is within the margin. Agreement between methods doesn't show that they're right.", "quantities": [{"quantity": "the harmonic wavenumber of the highest local vibrational mode of the defect's light atoms and their neighbours, in cm⁻¹", "methods_and_checks": ["Plane-wave PAW DFT in VASP, by finite displacements, in cells of 64 to 224 sites. Each method relaxes the defect itself, on one fixed lattice. A mode counts as local only outside the host's phonon bands, so a defect with none may still vibrate faster than one whose mode lies in a gap between them. Another method's value is for the mode that is highest in r²SCAN, though it may not be that method's own highest. It's r²SCAN's value times their ratio, which may be from a smaller cell or fewer k-points. A small v is a vacancy. For modes of heavier atoms, r²SCAN passed a check against 45 measured lines in semiconductors, with none in an oxide. It found no mode for one. Its harmonic values of the rest were 2.0% off on average and 9% at worst, and its changes between defects in one host were 8% off, with the right sign in 269 of the 270 that were over 3%. HSE06 was about 2% off, and PBEsol and RPBE 3 to 4% too low."], "members": [{"member": "-1", "note": "In r²SCAN it lies 51% above the host's phonon bands. The light atom with the largest share is C (80%), which is nearest to Si at 1.86 Å and Si at 1.86 Å.", "r²SCAN": 785.0, "HSE06": 799.0, "PBEsol": 786.0, "RPBE": 778.0}, {"member": "0", "note": "In r²SCAN it lies 41% above the host's phonon bands. The light atom with the largest share is C (80%), which is nearest to Si at 1.90 Å and Si at 1.90 Å.", "r²SCAN": 733.0, "HSE06": 737.0, "PBEsol": 767.0, "RPBE": 743.0}], "agreement": {"margin": 10.0, "all methods": {"on_each_member's_sign": {"agree": 2, "disagree": 0}, "on_each_pair's_order": {"agree": 1, "disagree": 0}}, "HSE06 against r²SCAN": {"on_each_member's_sign": {"agree": 2, "disagree": 0}, "on_each_pair's_order": {"agree": 1, "disagree": 0}, "mean_difference": 9.0, "mean_absolute_difference_as_percent_of_the_mean_size": 1.2, "mean_absolute_difference_in_changes_between_members_as_percent_of_their_mean_size": 19.2}, "PBEsol against r²SCAN": {"on_each_member's_sign": {"agree": 2, "disagree": 0}, "on_each_pair's_order": {"agree": 1, "disagree": 0}, "mean_difference": 17.5, "mean_absolute_difference_as_percent_of_the_mean_size": 2.3, "mean_absolute_difference_in_changes_between_members_as_percent_of_their_mean_size": 63.5}, "RPBE against r²SCAN": {"on_each_member's_sign": {"agree": 2, "disagree": 0}, "on_each_pair's_order": {"agree": 1, "disagree": 0}, "mean_difference": 1.5, "mean_absolute_difference_as_percent_of_the_mean_size": 1.1, "mean_absolute_difference_in_changes_between_members_as_percent_of_their_mean_size": 32.7}}}]}